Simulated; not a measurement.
{"subject": "Diffusion of Zn along the coincidence interface of Cu(111) with Ru(0001)", "series": ["Solutes and the host's own atoms diffusing along the coincidence interface of Cu(111) with Ru(0001), in which the moving element changes", "Diffusion of Zn along interfaces of Cu (fcc), in which the liner or cap changes"], "method": "Plane-wave PAW r²SCAN, at a cutoff of 450 eV, with no spin–orbit coupling, zero-point energy, tunnelling or entropy. The periodic cell has 417 sites and one defect, 15.8 Å from its images. Its size is fixed, as are the atoms at its second interface, 14.7 Å away through the Cu and 8.7 Å on the other side. The perfect crystal's cell has 108 sites, and meshes that are about as dense. A learned potential proposed the defect's forms and the hops between them, some of several atoms at once, from 4.5 Å into the Cu, where heights are negative, to 1.0 Å beyond the interface. The guest wasn't tried on the sites of the Ru or inside that, where it may lie lower. An optimiser of ours then relaxed on r²SCAN's forces the forms that might be lowest, and the forms and saddles of the lowest routes, aiming at 0.03 eV/Å, on 2 k-points and with a Gaussian smearing of 0.25 eV. Those runs had no spin. It passed by those of the host's hops that the potential, corrected by the case's DFT results, put about 0.3 eV or more under their route's top. Hops in which atoms pass from site to site in a ring round the cell were left out. Each relaxed hop was traced from end to end, in steps that move no atom by more than about 1 Å, so a short one may have no points but its ends and its top. No frequencies were calculated. Each energy is a single point on 12 k-points, with a search for lower electronic states, extrapolated from a smearing of 0.15 eV. There the program solves a few k-points and interpolates to the rest, and the search's trials take a coarser mesh. The other methods are such single points on r²SCAN's deciding structures, on 12 k-points, scaled to their own volume of Cu: PBEsol (360 eV, lengths × 0.9964) and RPBE (360 eV, lengths × 1.0269). Lengths, charges and moments are r²SCAN's. A route is a chain of hops that carries Zn on without end, at least partly along the named direction, and its migration barrier is its highest point over that defect's lowest form. A guest and its vacancy or extra atom travel together, within about half the cell's width, so routes on which they part are left out. Each activation energy counts from the lowest state in its own cell, so where the interface binds the mover it can have a higher one than the crystal and still carry more. An activation energy adds the cost of forming that defect from the lowest state of Zn in the same cell, with the host's atoms taken from or given to the perfect crystal.", "known_errors": "In random cases without a gap, a second search, twice as hard and on another potential, changed the easiest direction's value by 0.03 eV on average (2% of the mean value), and by over 0.1 eV in 4 of 32, and the other direction's by 0.02 eV on average (1% of the mean value), and by over 0.1 eV in 3 of 32. In tests, mostly of metals' grain boundaries, a new search in a cell of about twice the area changed the easiest direction's value by 0.15 eV on average (8% of the mean value), and by over 0.1 eV in 7 of 12, and the other direction's by 0.13 eV on average (6% of the mean value), and by over 0.1 eV in 3 of 11. One ordered boundary or interface at 0 K isn't a real one, which is more disordered and has many routes.", "lab_check": "This sort missed its lab check, of activation energies along wires' interfaces. Differences between liners or caps were off by 0.39 eV, or 128% of their measured size. Real liners and caps are often amorphous, and ours are crystals.", "clean_interface": {"method": "r²SCAN", "surface_cells_of_wire_and_partner": [13, 12], "angle_between_their_shortest_lattice_vectors_deg": 16.1, "wire_strain_percent": 0, "partner_principal_strains_percent": [-2.7, -2.7], "wire_thickness_A": 14.7, "partner_thickness_A": 8.7, "wire_atoms_in_a_full_layer": 13, "wire_atoms_added_at_the_interface": 0, "wires_outer_layers": [{"atoms": 13, "spacing_from_the_partners_first_layer_A": 2.29}], "pairs_across_the_interface": {"Cu-Ru": {"shortest_A": 2.47, "within_3.34_A": {"pairs_per_nm2": 58.4, "mean_A": 2.85}}}, "work_of_separation_J_m2": 3.27, "work_of_parting_one_layer_within_the_wire_J_m2": 3.22, "found_by": "learned potentials' searches over translations and the number of the wire's atoms, with the lowest forms relaxed in r²SCAN. The orientation and termination were chosen, and the interface was kept sharp."}, "doubts": ["This cell has three times the area of our usual one for this interface, in which a defect can join its own image, so other movers' values in that one aren't strictly comparable."], "in_the_perfect_crystal": [{"defect": "Zn on a site", "searched": {"PET-MAD": {"starts": 5, "forms": 1}, "r²SCAN": {"forms": 1}}, "forms": [{"form": "A", "Zn": {"neighbours_A": {"Cu": [2.54, 2.54, 2.54, 2.54, 2.54, 2.54, 2.54, 2.54, 2.54, 2.55, 2.55, 2.55]}, "next_atom_beyond_those_A": 3.58, "Voronoi_volume_A3": 11.6, "from_the_nearest_Cu_site_A": 0.0, "Bader_charge_e": 0.24}, "over_the_lowest_form_eV": {"r²SCAN": 0.0}}], "lowest_form_over_the_lowest_state_of_Zn_here_eV": {"r²SCAN": 0.0, "PBEsol": 0.0, "RPBE": 0.0}}, {"defect": "Zn in place of Cu, with one Cu vacancy", "searched": {"PET-MAD": {"starts": 20, "forms": 8, "paths": 21}, "r²SCAN": {"forms": 8, "paths": 2, "further_tops_looked_at": 9}}, "forms": [{"form": "A", "Zn": {"neighbours_A": {"Cu": [2.5, 2.51, 2.51, 2.51, 2.53, 2.53, 2.56, 2.56, 2.57, 2.57, 2.6]}, "next_atom_beyond_those_A": 3.5, "Voronoi_volume_A3": 12.6, "from_the_nearest_Cu_site_A": 0.07, "Bader_charge_e": 0.24}, "emptiest_Cu_site_before_it_was_emptied": {"neighbours_A": {"Cu": [2.53, 2.53, 2.53, 2.53, 2.53, 2.53, 2.53, 2.53, 2.53, 2.53, 2.53, 2.53]}, "next_atom_beyond_those_A": 3.58, "Voronoi_volume_A3": 11.4}, "nearest_atom_to_that_site_now_A": 2.46, "Zn_to_that_A": 2.46, "over_the_lowest_form_eV": {"r²SCAN": 0.0}}, {"form": "B", "Zn": {"neighbours_A": {"Cu": [2.54, 2.54, 2.54, 2.54, 2.54, 2.54, 2.55, 2.55, 2.55, 2.55, 2.55, 2.55]}, "next_atom_beyond_those_A": 3.58, "Voronoi_volume_A3": 11.7, "from_the_nearest_Cu_site_A": 0.0, "Bader_charge_e": 0.25}, "emptiest_Cu_site_before_it_was_emptied": {"neighbours_A": {"Cu": [2.53, 2.53, 2.53, 2.53, 2.53, 2.53, 2.53, 2.53, 2.53, 2.53, 2.53, 2.53]}, "next_atom_beyond_those_A": 3.58, "Voronoi_volume_A3": 11.4}, "nearest_atom_to_that_site_now_A": 2.49, "Zn_to_that_A": 7.58, "over_the_lowest_form_eV": {"r²SCAN": 0.06}}, {"form": "C", "Zn": {"neighbours_A": {"Cu": [2.53, 2.54, 2.54, 2.54, 2.54, 2.54, 2.55, 2.55, 2.55, 2.55, 2.55, 2.55]}, "next_atom_beyond_those_A": 3.57, "Voronoi_volume_A3": 11.7, "from_the_nearest_Cu_site_A": 0.01, "Bader_charge_e": 0.24}, "emptiest_Cu_site_before_it_was_emptied": {"neighbours_A": {"Cu": [2.53, 2.53, 2.53, 2.53, 2.53, 2.53, 2.53, 2.53, 2.53, 2.53, 2.53, 2.53]}, "next_atom_beyond_those_A": 3.58, "Voronoi_volume_A3": 11.4}, "nearest_atom_to_that_site_now_A": 2.49, "Zn_to_that_A": 4.37, "over_the_lowest_form_eV": {"r²SCAN": 0.07}}], "lowest_form_over_the_lowest_state_of_Zn_here_eV": {"r²SCAN": 1.09, "PBEsol": 1.18, "RPBE": 0.94}, "main_hops": [{"hop": 1, "between_forms": ["A", "A"], "atoms_that_move_A": [["Zn", 2.39]], "Zn_at_the_top": {"neighbours_A": {"Cu": [2.34, 2.35, 2.35, 2.35, 2.73, 2.73, 2.74, 2.74]}, "next_atom_beyond_those_A": 3.32, "Voronoi_volume_A3": 14.5, "Bader_charge_e": 0.32}, "top_over_its_two_ends_eV": {"r²SCAN": [0.59, 0.59]}, "top_over_the_lowest_form_eV": {"r²SCAN": 0.59}}, {"hop": 2, "between_forms": ["A", "C"], "atoms_that_move_A": [["Cu", 2.46]], "Cu_at_the_top": {"neighbours_A": {"Cu": [2.33, 2.34, 2.34, 2.34, 2.72, 2.72, 2.72, 2.72]}, "next_atom_beyond_those_A": 3.27, "Voronoi_volume_A3": 14.4, "Bader_charge_e": 0.08}, "top_over_its_two_ends_eV": {"r²SCAN": [0.81, 0.74]}, "top_over_the_lowest_form_eV": {"r²SCAN": 0.81}}], "lowest_route_in_any_direction": {"hops_in_a_repeat": 7, "repeat_A": 2.53, "highest_hop": 2, "migration_barrier_eV": {"r²SCAN": 0.81, "PBEsol": 0.82, "RPBE": 0.7}}}, {"defect": "Zn as an interstitial, or on a site beside an interstitial Cu atom", "not_calculated": "The learned potential put this defect's forms, and any routes that it found, over 1 eV above another's."}], "at_the_interface": [{"defect": "Zn on a site", "searched": {"PET-MAD": {"starts": 26, "forms": 10}, "r²SCAN": {"forms": 7}}, "forms": [{"form": "A", "Zn": {"height_A": -1.1, "neighbours_A": {"Cu": [2.42, 2.52, 2.55, 2.55, 2.59, 2.59, 2.59, 2.6, 2.63], "Ru": [2.58, 2.77, 2.86]}, "next_atom_beyond_those_A": 3.53, "Voronoi_volume_A3": 12.4, "from_the_nearest_Cu_site_A": 0.02, "Bader_charge_e": 0.26}, "over_the_lowest_form_eV": {"r²SCAN": 0.0}}, {"form": "B", "Zn": {"height_A": -1.08, "neighbours_A": {"Cu": [2.49, 2.49, 2.49, 2.57, 2.57, 2.57, 2.61, 2.61, 2.61], "Ru": [2.68, 2.69, 2.69]}, "next_atom_beyond_those_A": 3.64, "Voronoi_volume_A3": 12.2, "from_the_nearest_Cu_site_A": 0.01, "Bader_charge_e": 0.24}, "over_the_lowest_form_eV": {"r²SCAN": 0.02}}, {"form": "C", "Zn": {"height_A": -1.23, "neighbours_A": {"Cu": [2.45, 2.46, 2.5, 2.53, 2.54, 2.54, 2.57, 2.62, 2.62], "Ru": [2.49]}, "next_atom_beyond_those_A": 3.12, "Voronoi_volume_A3": 12.5, "from_the_nearest_Cu_site_A": 0.06, "Bader_charge_e": 0.26}, "over_the_lowest_form_eV": {"r²SCAN": 0.06}}], "lowest_form_over_the_lowest_state_of_Zn_here_eV": {"r²SCAN": 0.0, "PBEsol": 0.0, "RPBE": 0.0}}, {"defect": "Zn in place of Cu, with one Cu vacancy", "searched": {"PET-MAD": {"starts": 280, "forms": 259, "paths": 281}, "r²SCAN": {"forms": 29, "paths": 13, "further_tops_looked_at": 12}}, "forms": [{"form": "A", "Zn": {"height_A": -1.13, "neighbours_A": {"Cu": [2.46, 2.48, 2.51, 2.53, 2.53, 2.61, 2.64, 2.71], "Ru": [2.49, 2.91, 2.99]}, "next_atom_beyond_those_A": 3.44, "Voronoi_volume_A3": 13.6, "from_the_nearest_Cu_site_A": 0.29, "Bader_charge_e": 0.26}, "emptiest_Cu_site_before_it_was_emptied": {"height_A": -1.24, "neighbours_A": {"Cu": [2.44, 2.46, 2.49, 2.51, 2.51, 2.51, 2.53, 2.59, 2.6], "Ru": [2.47]}, "next_atom_beyond_those_A": 3.17, "Voronoi_volume_A3": 12.2}, "nearest_atom_to_that_site_now_A": 2.18, "Zn_to_that_A": 2.18, "over_the_lowest_form_eV": {"r²SCAN": 0.0}}, {"form": "B", "Zn": {"height_A": -1.15, "neighbours_A": {"Cu": [2.44, 2.45, 2.47, 2.47, 2.53, 2.61, 2.67, 2.69], "Ru": [2.5, 2.83, 3.07]}, "next_atom_beyond_those_A": 3.38, "Voronoi_volume_A3": 13.1, "from_the_nearest_Cu_site_A": 0.09, "Bader_charge_e": 0.24}, "emptiest_Cu_site_before_it_was_emptied": {"height_A": -1.24, "neighbours_A": {"Cu": [2.44, 2.46, 2.49, 2.51, 2.51, 2.51, 2.53, 2.59, 2.6], "Ru": [2.47]}, "next_atom_beyond_those_A": 3.17, "Voronoi_volume_A3": 12.2}, "nearest_atom_to_that_site_now_A": 2.23, "Zn_to_that_A": 2.68, "over_the_lowest_form_eV": {"r²SCAN": 0.02}}, {"form": "C", "Zn": {"height_A": -1.19, "neighbours_A": {"Cu": [2.43, 2.44, 2.48, 2.5, 2.52, 2.64, 2.74, 2.75], "Ru": [2.48, 2.97]}, "next_atom_beyond_those_A": 3.1, "Voronoi_volume_A3": 13.6, "from_the_nearest_Cu_site_A": 0.23, "Bader_charge_e": 0.25}, "emptiest_Cu_site_before_it_was_emptied": {"height_A": -1.24, "neighbours_A": {"Cu": [2.44, 2.46, 2.49, 2.51, 2.51, 2.51, 2.53, 2.59, 2.6], "Ru": [2.47]}, "next_atom_beyond_those_A": 3.17, "Voronoi_volume_A3": 12.2}, "nearest_atom_to_that_site_now_A": 2.23, "Zn_to_that_A": 2.44, "over_the_lowest_form_eV": {"r²SCAN": 0.03}}, {"form": "D", "Zn": {"height_A": -1.11, "neighbours_A": {"Cu": [2.4, 2.44, 2.53, 2.54, 2.54, 2.57, 2.59, 2.67], "Ru": [2.58, 2.64]}, "next_atom_beyond_those_A": 3.11, "Voronoi_volume_A3": 13.0, "from_the_nearest_Cu_site_A": 0.06, "Bader_charge_e": 0.24}, "emptiest_Cu_site_before_it_was_emptied": {"height_A": -1.15, "neighbours_A": {"Cu": [2.44, 2.46, 2.47, 2.48, 2.52, 2.6, 2.6, 2.61, 2.63], "Ru": [2.51, 2.84, 3.04]}, "next_atom_beyond_those_A": 3.45, "Voronoi_volume_A3": 12.2}, "nearest_atom_to_that_site_now_A": 2.25, "Zn_to_that_A": 2.63, "over_the_lowest_form_eV": {"r²SCAN": 0.24}}, {"form": "E", "Zn": {"height_A": -1.12, "neighbours_A": {"Cu": [2.44, 2.47, 2.48, 2.51, 2.52, 2.56, 2.62, 2.67], "Ru": [2.51, 2.79]}, "next_atom_beyond_those_A": 3.09, "Voronoi_volume_A3": 13.1, "from_the_nearest_Cu_site_A": 0.1, "Bader_charge_e": 0.25}, "emptiest_Cu_site_before_it_was_emptied": {"height_A": -1.12, "neighbours_A": {"Cu": [2.41, 2.44, 2.5, 2.53, 2.55, 2.57, 2.59, 2.6, 2.63], "Ru": [2.56, 2.68]}, "next_atom_beyond_those_A": 3.18, "Voronoi_volume_A3": 12.2}, "nearest_atom_to_that_site_now_A": 2.26, "Zn_to_that_A": 2.56, "over_the_lowest_form_eV": {"r²SCAN": 0.36}}, {"form": "F", "Zn": {"height_A": -1.08, "neighbours_A": {"Cu": [2.45, 2.46, 2.51, 2.54, 2.56, 2.56, 2.59, 2.6], "Ru": [2.67, 2.67, 2.69]}, "next_atom_beyond_those_A": 3.61, "Voronoi_volume_A3": 12.7, "from_the_nearest_Cu_site_A": 0.03, "Bader_charge_e": 0.22}, "emptiest_Cu_site_before_it_was_emptied": {"height_A": -1.12, "neighbours_A": {"Cu": [2.41, 2.44, 2.5, 2.53, 2.55, 2.57, 2.59, 2.6, 2.63], "Ru": [2.56, 2.68]}, "next_atom_beyond_those_A": 3.18, "Voronoi_volume_A3": 12.2}, "nearest_atom_to_that_site_now_A": 2.25, "Zn_to_that_A": 2.63, "over_the_lowest_form_eV": {"r²SCAN": 0.38}}, {"form": "G", "Zn": {"height_A": -1.08, "neighbours_A": {"Cu": [2.47, 2.47, 2.49, 2.56, 2.57, 2.57, 2.61, 2.62, 2.63], "Ru": [2.66, 2.67, 2.73]}, "next_atom_beyond_those_A": 3.62, "Voronoi_volume_A3": 12.2, "from_the_nearest_Cu_site_A": 0.08, "Bader_charge_e": 0.24}, "emptiest_Cu_site_before_it_was_emptied": {"height_A": -1.1, "neighbours_A": {"Cu": [2.41, 2.49, 2.53, 2.54, 2.57, 2.57, 2.57, 2.58, 2.61], "Ru": [2.56, 2.76, 2.87]}, "next_atom_beyond_those_A": 3.53, "Voronoi_volume_A3": 12.2}, "nearest_atom_to_that_site_now_A": 2.17, "Zn_to_that_A": 4.23, "over_the_lowest_form_eV": {"r²SCAN": 0.49}}], "lowest_form_over_the_lowest_state_of_Zn_here_eV": {"r²SCAN": 0.76, "PBEsol": 0.86, "RPBE": 0.72}, "main_hops": [{"hop": 1, "between_forms": ["one that isn't listed", "E"], "atoms_that_move_A": [["Cu", 2.11]], "Cu_at_the_top": {"height_A": -1.07, "neighbours_A": {"Cu": [2.34, 2.39, 2.42], "Ru": [2.47]}, "next_atom_beyond_those_A": 2.72, "Voronoi_volume_A3": 15.0, "Bader_charge_e": 0.08}, "top_over_the_lowest_form_eV": {"r²SCAN": 0.76}}, {"hop": 2, "between_forms": ["D", "E"], "atoms_that_move_A": [["Zn", 2.56]], "Zn_at_the_top": {"height_A": -1.1, "neighbours_A": {"Cu": [2.32, 2.33, 2.36, 2.74, 2.83, 2.86], "Ru": [2.52, 2.69]}, "next_atom_beyond_those_A": 3.12, "Voronoi_volume_A3": 14.8, "Bader_charge_e": 0.31}, "top_over_its_two_ends_eV": {"r²SCAN": [0.52, 0.4]}, "top_over_the_lowest_form_eV": {"r²SCAN": 0.76}}, {"hop": 3, "between_forms": ["one that isn't listed", "one that isn't listed"], "atoms_that_move_A": [["Cu", 1.99]], "Cu_at_the_top": {"height_A": -1.06, "neighbours_A": {"Cu": [2.35, 2.39, 2.46, 2.68, 2.74, 2.95], "Ru": [2.57, 2.61]}, "next_atom_beyond_those_A": 3.06, "Voronoi_volume_A3": 15.1, "Bader_charge_e": 0.09}, "top_over_the_lowest_form_eV": {"r²SCAN": 0.76}}, {"hop": 4, "between_forms": ["G", "F"], "atoms_that_move_A": [["Cu", 2.0]], "Cu_at_the_top": {"height_A": -1.06, "neighbours_A": {"Cu": [2.36, 2.39, 2.45, 2.68, 2.75], "Ru": [2.57, 2.61]}, "next_atom_beyond_those_A": 2.97, "Voronoi_volume_A3": 15.1, "Bader_charge_e": 0.09}, "top_over_its_two_ends_eV": {"r²SCAN": [0.31, 0.41]}, "top_over_the_lowest_form_eV": {"r²SCAN": 0.8}}], "lowest_route_along_[-101]": {"hops_in_a_repeat": 28, "repeat_A": {"[-101]": 2.53, "[1-21]": 8.76}, "highest_hop": 4, "migration_barrier_eV": {"r²SCAN": 0.8, "PBEsol": 0.8, "RPBE": 0.68}}, "lowest_route_along_[1-21]": {"hops_in_a_repeat": 28, "repeat_A": {"[-101]": 2.53, "[1-21]": 8.76}, "highest_hop": 4, "migration_barrier_eV": {"r²SCAN": 0.8, "PBEsol": 0.8, "RPBE": 0.68}}}, {"defect": "Zn as an interstitial, or on a site beside an interstitial Cu atom", "searched": {"PET-MAD": {"starts": 194, "forms": 65, "paths": 762}, "r²SCAN": {"forms": 30, "paths": 13, "further_tops_looked_at": 30}}, "forms": [{"form": "A", "Zn": {"height_A": -1.08, "neighbours_A": {"Cu": [2.25, 2.35, 2.35, 2.46, 2.46, 2.58, 2.83, 2.84, 2.97], "Ru": [2.57, 2.69, 2.92]}, "next_atom_beyond_those_A": 3.31, "Voronoi_volume_A3": 11.9, "from_the_nearest_Cu_site_A": 0.41, "Bader_charge_e": 0.23}, "Cu_atom_farthest_off_a_site": {"height_A": -0.86, "neighbours_A": {"Cu": [2.21, 2.21, 2.22, 2.37, 2.79, 2.81, 2.83], "Ru": [2.55, 2.55, 2.56]}, "next_atom_beyond_those_A": 3.48, "Voronoi_volume_A3": 11.6, "from_the_nearest_Cu_site_A": 1.48}, "Zn_to_that_A": 4.26, "host_atoms_well_off_their_sites": 2, "over_the_lowest_form_eV": {"r²SCAN": 0.0}}, {"form": "B", "Zn": {"height_A": -1.11, "neighbours_A": {"Cu": [2.37, 2.45, 2.47, 2.47, 2.56, 2.56, 2.59, 2.68, 2.68], "Ru": [2.56, 2.75, 2.95]}, "next_atom_beyond_those_A": 3.51, "Voronoi_volume_A3": 12.1, "from_the_nearest_Cu_site_A": 0.13, "Bader_charge_e": 0.25}, "Cu_atom_farthest_off_a_site": {"height_A": -0.86, "neighbours_A": {"Cu": [2.21, 2.21, 2.22, 2.37, 2.77, 2.81, 2.86], "Ru": [2.55, 2.55, 2.56]}, "next_atom_beyond_those_A": 3.45, "Voronoi_volume_A3": 11.6, "from_the_nearest_Cu_site_A": 1.49}, "Zn_to_that_A": 5.91, "host_atoms_well_off_their_sites": 2, "over_the_lowest_form_eV": {"r²SCAN": 0.02}}, {"form": "C", "Zn": {"height_A": -1.15, "neighbours_A": {"Cu": [2.23, 2.25, 2.33, 2.41, 2.52, 2.57, 2.57], "Ru": [2.55]}, "next_atom_beyond_those_A": 2.92, "Voronoi_volume_A3": 11.6, "from_the_nearest_Cu_site_A": 0.77, "Bader_charge_e": 0.21}, "Cu_atom_farthest_off_a_site": {"height_A": -0.88, "neighbours_A": {"Cu": [2.22, 2.22, 2.37, 2.78, 2.82, 2.84], "Zn": [2.23], "Ru": [2.55, 2.57, 2.57]}, "next_atom_beyond_those_A": 3.45, "Voronoi_volume_A3": 11.7, "from_the_nearest_Cu_site_A": 1.48}, "Zn_to_that_A": 2.23, "host_atoms_well_off_their_sites": 2, "over_the_lowest_form_eV": {"r²SCAN": 0.04}}, {"form": "D", "Zn": {"height_A": -1.1, "neighbours_A": {"Cu": [2.25, 2.33, 2.37, 2.43, 2.46, 2.55, 2.76, 2.86], "Ru": [2.57, 2.71]}, "next_atom_beyond_those_A": 2.97, "Voronoi_volume_A3": 11.8, "from_the_nearest_Cu_site_A": 0.44, "Bader_charge_e": 0.24}, "Cu_atom_farthest_off_a_site": {"height_A": -1.1, "neighbours_A": {"Cu": [2.18, 2.19, 2.29, 2.37, 2.38, 2.61, 2.71], "Ru": [2.54]}, "next_atom_beyond_those_A": 2.73, "Voronoi_volume_A3": 11.2, "from_the_nearest_Cu_site_A": 1.24}, "Zn_to_that_A": 6.64, "host_atoms_well_off_their_sites": 3, "over_the_lowest_form_eV": {"r²SCAN": 0.14}}, {"form": "E", "Zn": {"height_A": -1.09, "neighbours_A": {"Cu": [2.21, 2.24, 2.37, 2.38, 2.54, 2.66, 2.71], "Ru": [2.54, 2.77]}, "next_atom_beyond_those_A": 2.93, "Voronoi_volume_A3": 11.8, "from_the_nearest_Cu_site_A": 0.55, "Bader_charge_e": 0.23}, "Cu_atom_farthest_off_a_site": {"height_A": -1.13, "neighbours_A": {"Cu": [2.19, 2.2, 2.35, 2.37, 2.38, 2.66, 2.69], "Ru": [2.52]}, "next_atom_beyond_those_A": 2.82, "Voronoi_volume_A3": 11.3, "from_the_nearest_Cu_site_A": 1.21}, "Zn_to_that_A": 4.0, "host_atoms_well_off_their_sites": 3, "over_the_lowest_form_eV": {"r²SCAN": 0.16}}, {"form": "F", "Zn": {"height_A": -1.03, "neighbours_A": {"Cu": [2.21, 2.23, 2.35, 2.42, 2.43, 2.66], "Ru": [2.59, 2.59]}, "next_atom_beyond_those_A": 2.85, "Voronoi_volume_A3": 11.8, "from_the_nearest_Cu_site_A": 0.99, "Bader_charge_e": 0.2}, "Cu_atom_farthest_off_a_site": {"height_A": -1.09, "neighbours_A": {"Cu": [2.18, 2.29, 2.39, 2.4, 2.61, 2.72], "Zn": [2.21], "Ru": [2.54, 2.72]}, "next_atom_beyond_those_A": 2.99, "Voronoi_volume_A3": 11.3, "from_the_nearest_Cu_site_A": 1.25}, "Zn_to_that_A": 2.21, "host_atoms_well_off_their_sites": 2, "over_the_lowest_form_eV": {"r²SCAN": 0.19}}], "lowest_form_over_the_lowest_state_of_Zn_here_eV": {"r²SCAN": 2.01, "PBEsol": 2.06, "RPBE": 1.63}, "main_hops": [{"hop": 1, "between_forms": ["one that isn't listed", "one that isn't listed"], "atoms_that_move_A": [["Cu", 1.23], ["Cu", 1.13], ["Cu", 1.11], ["Cu", 1.01], ["Cu", 0.82]], "Cu_at_the_top": {"height_A": -1.11, "neighbours_A": {"Cu": [2.19, 2.22, 2.29, 2.34, 2.37, 2.66], "Ru": [2.52, 2.73]}, "next_atom_beyond_those_A": 2.96, "Voronoi_volume_A3": 11.4, "Bader_charge_e": -0.02}, "top_over_the_lowest_form_eV": {"r²SCAN": 0.27}}, {"hop": 2, "between_forms": ["D", "A"], "atoms_that_move_A": [["Zn", 1.9], ["Cu", 1.75], ["Cu", 1.7], ["Cu", 1.56], ["Cu", 1.47], ["Cu", 1.24]], "Zn_at_the_top": {"height_A": -1.05, "neighbours_A": {"Cu": [2.21, 2.23, 2.24]}, "next_atom_beyond_those_A": 2.54, "Voronoi_volume_A3": 11.3, "Bader_charge_e": 0.21}, "top_over_its_two_ends_eV": {"r²SCAN": [0.15, 0.29]}, "top_over_the_lowest_form_eV": {"r²SCAN": 0.29}}, {"hop": 3, "between_forms": ["F", "E"], "atoms_that_move_A": [["Cu", 2.31], ["Cu", 1.19], ["Cu", 1.11], ["Cu", 0.92], ["Cu", 0.83]], "Cu_at_the_top": {"height_A": -0.99, "neighbours_A": {"Zn": [2.21], "Cu": [2.21, 2.22, 2.34, 2.52], "Ru": [2.45, 2.69]}, "next_atom_beyond_those_A": 2.86, "Voronoi_volume_A3": 11.7, "Bader_charge_e": -0.05}, "top_over_its_two_ends_eV": {"r²SCAN": [0.22, 0.24]}, "top_over_the_lowest_form_eV": {"r²SCAN": 0.41}}], "lowest_route_along_[-101]": {"hops_in_a_repeat": 17, "repeat_A": {"[-101]": 2.53, "[1-21]": 8.76}, "highest_hop": 3, "migration_barrier_eV": {"r²SCAN": 0.41, "PBEsol": 0.42, "RPBE": 0.37}}, "lowest_route_along_[1-21]": {"hops_in_a_repeat": 17, "repeat_A": {"[-101]": 2.53, "[1-21]": 8.76}, "highest_hop": 3, "migration_barrier_eV": {"r²SCAN": 0.41, "PBEsol": 0.42, "RPBE": 0.37}}}], "result": {"in the perfect crystal": {"carried_in_r²SCAN_by": "Zn in place of Cu, with one Cu vacancy", "activation_energy_eV": {"r²SCAN": 1.91, "PBEsol": 2.01, "RPBE": 1.64}}, "along [-101]": {"carried_in_r²SCAN_by": "Zn in place of Cu, with one Cu vacancy", "activation_energy_eV": {"r²SCAN": 1.56, "PBEsol": 1.66, "RPBE": 1.4}}, "along [1-21]": {"carried_in_r²SCAN_by": "Zn in place of Cu, with one Cu vacancy", "activation_energy_eV": {"r²SCAN": 1.56, "PBEsol": 1.66, "RPBE": 1.4}}, "segregation_energy_eV_negative_if_bound": {"r²SCAN": -0.13, "PBEsol": -0.12, "RPBE": -0.14}, "easiest_top_over_the_lowest_state_in_the_perfect_crystal_eV": {"r²SCAN": 1.43, "PBEsol": 1.54, "RPBE": 1.26}, "easiest_direction_less_the_perfect_crystal_eV": {"r²SCAN": -0.35, "PBEsol": -0.35, "RPBE": -0.24}, "agreement": "The methods agree on the sign. In r²SCAN, PBEsol and RPBE the activation energy is lower along the interface. They span 0.11 eV, or 31% of the largest.", "with_the_segregation_energy_counted": {"about": "That difference plus the segregation energy is the change in the activation energy of the flux of Zn, while it's dilute and in equilibrium with the perfect crystal. A strongly bound one soon fills its sites, and then gains less.", "easiest_direction_less_the_perfect_crystal_eV": {"r²SCAN": -0.48, "PBEsol": -0.47, "RPBE": -0.38}, "agreement": "The methods agree on the sign. In r²SCAN, PBEsol and RPBE that flux has a lower activation energy along the interface. They span 0.10 eV, or 21% of the largest."}, "log10_rates": {"about": "The common logarithm of (kT/h) exp(−E/kT), per second, with that activation energy as E. The prefactor is assumed, and entropies and correlation are left out, so it may be off by a few powers of ten.", "at_100_C": {"easiest direction": {"r²SCAN": -8.2, "PBEsol": -9.5, "RPBE": -6.0, "spread": 3.5}, "perfect crystal": {"r²SCAN": -12.9, "PBEsol": -14.3, "RPBE": -9.3, "spread": 5.0}}, "at_400_C": {"easiest direction": {"r²SCAN": 1.5, "PBEsol": 0.7, "RPBE": 2.7, "spread": 2.0}, "perfect crystal": {"r²SCAN": -1.2, "PBEsol": -1.9, "RPBE": 0.9, "spread": 2.8}}}}, "structures": {"of": "Zn in place of Cu, with one Cu vacancy, at the interface, relaxed in r²SCAN", "cell_A": [[-3.7923, 15.3264, 0.0], [-11.3769, -10.9474, 0.0], [0.0, 0.0, 23.3596]], "interface_at_z_A": 11.68, "symbols": "Ru Ru Ru Ru Ru Ru Ru Ru Ru Ru Ru Ru Ru Ru Ru Ru Ru Ru Ru Ru Ru Ru Ru Ru Ru Ru Ru Ru Ru Ru Ru Ru Ru Ru Ru Ru Cu Cu Cu Cu Cu Cu Cu Cu Cu Cu Cu Cu Cu Cu Cu Cu Cu Cu Cu Cu Cu Cu Cu Cu Cu Cu Cu Cu Cu Cu Cu Cu Cu Cu Cu Cu Cu Cu Cu Ru Ru Ru Ru Ru Ru Ru Ru Ru Ru Ru Ru Ru Ru Ru Ru Ru Ru Ru Ru Ru Ru Ru Ru Ru Ru Ru Ru Ru Ru Ru Ru Ru Ru Ru Ru Ru Ru Ru Ru Ru Ru Ru Ru Ru Ru Ru Ru Ru Ru Ru Ru Ru Ru Ru Ru Ru Ru Ru Ru Ru Ru Ru Ru Ru Ru Ru Ru Ru Ru Ru Ru Ru Ru Ru Ru Ru Ru Ru Ru Ru Ru Ru Ru Ru Ru Ru Ru Ru Ru Ru Ru Ru Ru Ru Ru Ru Ru Ru Ru Ru Ru Ru Ru Ru Ru Ru Ru Cu Cu Cu Cu Cu Cu Cu Cu Cu Cu Cu Cu Cu Cu Cu Cu Cu Cu Cu Cu Cu Cu Cu Cu Cu Cu Cu Cu Cu Cu Cu Cu Cu Cu Cu Cu Cu Cu Cu Cu Cu Cu Cu Cu Cu Cu Cu Cu Cu Cu Cu Cu Cu Cu Cu Cu Cu Cu Cu Cu Cu Cu Cu Cu Cu Cu Cu Cu Cu Cu Cu Cu Cu Cu Cu Cu Cu Cu Cu Cu Cu Cu Cu Cu Cu Cu Cu Cu Cu Cu Cu Cu Cu Cu Cu Cu Cu Cu Cu Cu Cu Cu Cu Cu Cu Cu Cu Cu Cu Cu Cu Cu Cu Cu Cu Cu Cu Cu Cu Cu Cu Cu Cu Cu Cu Cu Cu Cu Cu Cu Cu Cu Cu Cu Cu Cu Cu Cu Cu Cu Cu Cu Cu Cu Cu Cu Cu Cu Cu Cu Cu Cu Cu Cu Cu Cu Cu Cu Cu Cu Cu Cu Cu Cu Cu Cu Cu Cu Cu Cu Cu Cu Cu Cu Cu Cu Cu Cu Cu Cu Cu Cu Cu Cu Cu Cu Cu Cu Cu Cu Cu Cu Cu Cu Cu Cu Cu Cu Cu Cu Cu Cu Cu Cu Cu Cu Cu Cu Cu Cu Cu Cu Cu Cu Cu Cu Cu Cu Cu Cu Cu Cu Cu Cu Cu Cu Cu Cu Cu Cu Cu Cu Zn", "lowest_form_A": [[-15.15, 4.38, 19.22], [-3.14, 3.22, 19.2], [-2.56, 0.69, 19.21], [-8.22, 4.76, 19.21], [-5.67, 4.04, 19.2], [-5.11, 1.44, 19.2], [-10.78, 5.44, 19.21], [-7.6, 2.21, 19.21], [-6.98, -0.37, 19.22], [-12.61, 3.62, 19.21], [-10.09, 2.89, 19.21], [-9.49, 0.32, 19.22], [-6.3, 6.56, 19.22], [5.71, 5.42, 19.2], [6.29, 2.88, 19.21], [0.62, 6.95, 19.21], [3.18, 6.23, 19.2], [3.74, 3.63, 19.2], [-1.93, 7.63, 19.21], [1.25, 4.4, 19.21], [1.86, 1.82, 19.22], [-3.76, 5.81, 19.21], [-1.25, 5.08, 19.21], [-0.64, 2.51, 19.22], [-12.62, 13.13, 19.22], [-0.62, 11.98, 19.2], [-0.04, 9.44, 19.21], [-5.7, 13.52, 19.21], [-3.14, 12.8, 19.2], [-2.58, 10.2, 19.2], [-8.25, 14.2, 19.21], [-5.07, 10.97, 19.21], [-4.46, 8.39, 19.22], [-10.09, 12.38, 19.21], [-7.57, 11.64, 19.21], [-6.96, 9.08, 19.22], [-2.05, 1.56, 21.5], [-12.31, 1.55, 21.6], [-13.63, 3.63, 21.5], [-8.44, -0.75, 21.44], [-9.72, 1.51, 21.48], [-11.02, 3.68, 21.46], [-5.84, -0.76, 21.48], [-7.1, 1.33, 21.5], [-8.45, 3.56, 21.46], [-3.31, -0.72, 21.46], [-4.51, 1.46, 21.6], [-5.96, 3.51, 21.6], [-7.22, 5.77, 21.48], [6.8, 3.75, 21.5], [-3.46, 3.74, 21.6], [-4.78, 5.82, 21.5], [0.41, 1.44, 21.44], [-0.87, 3.7, 21.48], [-2.17, 5.87, 21.46], [3.01, 1.43, 21.48], [1.75, 3.52, 21.5], [0.4, 5.75, 21.46], [5.54, 1.46, 21.46], [4.34, 3.64, 21.6], [2.89, 5.7, 21.6], [1.63, 7.96, 21.48], [0.48, 10.32, 21.5], [-9.78, 10.31, 21.6], [-11.1, 12.38, 21.5], [-5.91, 8.01, 21.44], [-7.19, 10.26, 21.48], [-8.49, 12.44, 21.46], [-3.31, 8.0, 21.48], [-4.57, 10.09, 21.5], [-5.92, 12.32, 21.46], [-0.78, 8.03, 21.46], [-1.98, 10.21, 21.6], [-3.43, 12.26, 21.6], [-4.69, 14.53, 21.48], [-1.04, 1.07, 12.82], [-4.23, 4.38, 12.84], [-3.57, 1.83, 12.83], [-9.23, 5.85, 12.83], [-6.7, 5.07, 12.84], [-6.11, 2.51, 12.83], [-5.46, 0.01, 12.83], [-8.64, 3.27, 12.72], [-8.04, 0.7, 12.8], [-7.38, -1.81, 12.81], [-11.19, 4.06, 12.82], [-10.57, 1.47, 12.81], [-6.32, 6.56, 14.95], [-3.17, 3.26, 14.96], [-2.53, 0.72, 14.95], [-8.22, 4.72, 14.9], [-5.69, 3.99, 14.96], [-5.06, 1.45, 14.96], [-10.74, 5.47, 14.92], [-7.59, 2.18, 14.9], [-6.96, -0.37, 14.94], [-12.64, 3.63, 14.93], [-10.11, 2.91, 14.88], [-9.49, 0.36, 14.93], [-1.06, 1.07, 17.1], [-4.21, 4.36, 17.12], [-3.59, 1.8, 17.12], [-9.28, 5.81, 17.08], [-6.75, 5.09, 17.1], [-6.13, 2.54, 17.11], [-5.49, -0.02, 17.1], [-8.65, 3.27, 17.07], [-8.02, 0.72, 17.09], [-13.69, 4.73, 17.1], [-11.16, 4.0, 17.07], [-10.54, 1.45, 17.09], [7.81, 3.27, 12.82], [4.61, 6.57, 12.83], [5.28, 4.02, 12.84], [-0.37, 8.02, 12.83], [2.12, 7.25, 12.83], [2.73, 4.7, 12.83], [3.39, 2.2, 12.82], [0.19, 5.43, 12.84], [0.81, 2.89, 12.82], [1.47, 0.37, 12.81], [-2.34, 6.24, 12.84], [-1.72, 3.65, 12.83], [2.53, 8.74, 14.94], [5.68, 5.46, 14.96], [6.32, 2.91, 14.96], [0.63, 6.91, 14.92], [3.16, 6.18, 14.96], [3.79, 3.64, 14.96], [-1.9, 7.66, 14.92], [1.26, 4.36, 14.94], [1.89, 1.81, 14.94], [-3.8, 5.82, 14.94], [-1.28, 5.09, 14.92], [-0.64, 2.54, 14.94], [7.79, 3.26, 17.1], [4.64, 6.56, 17.11], [5.26, 3.99, 17.12], [-0.43, 8.01, 17.08], [2.1, 7.28, 17.1], [2.73, 4.74, 17.12], [3.36, 2.17, 17.1], [0.2, 5.46, 17.08], [0.83, 2.91, 17.1], [-4.84, 6.92, 17.1], [-2.31, 6.19, 17.08], [-1.69, 3.63, 17.1], [1.49, 9.83, 12.81], [-1.71, 13.14, 12.83], [-1.03, 10.59, 12.83], [-6.7, 14.59, 12.84], [-4.2, 13.82, 12.83], [-3.59, 11.26, 12.83], [-2.93, 8.76, 12.82], [-6.13, 12.0, 12.84], [-5.51, 9.46, 12.82], [-4.84, 6.94, 12.82], [-8.66, 12.8, 12.84], [-8.05, 10.22, 12.83], [-3.79, 15.31, 14.94], [-0.64, 12.03, 14.96], [-0.0, 9.48, 14.94], [-5.69, 13.48, 14.92], [-3.16, 12.75, 14.96], [-2.53, 10.21, 14.96], [-8.22, 14.23, 14.93], [-5.06, 10.93, 14.94], [-4.43, 8.38, 14.94], [-10.12, 12.4, 14.94], [-7.6, 11.66, 14.92], [-6.96, 9.11, 14.94], [1.47, 9.83, 17.1], [-1.68, 13.12, 17.11], [-1.06, 10.56, 17.12], [-6.75, 14.57, 17.08], [-4.22, 13.85, 17.1], [-3.59, 11.3, 17.12], [-2.96, 8.74, 17.1], [-6.12, 12.03, 17.08], [-5.49, 9.48, 17.1], [-11.17, 13.49, 17.1], [-8.64, 12.76, 17.08], [-8.01, 10.2, 17.1], [-0.84, 0.68, 0.18], [-10.98, 0.72, 0.23], [-12.25, 2.94, 0.24], [-7.18, -1.47, 0.18], [-8.46, 0.69, 0.18], [-9.73, 2.89, 0.2], [-10.95, 5.09, 0.2], [-5.9, 0.69, 0.23], [-7.21, 2.85, 0.24], [-8.44, 5.05, 0.2], [-3.34, 0.68, 0.24], [-4.65, 2.89, 0.28], [-5.93, 5.06, 0.23], [-14.76, 4.33, 2.27], [-9.72, -0.06, 2.27], [-10.99, 2.14, 2.28], [-12.24, 4.35, 2.28], [-7.2, -0.04, 2.27], [-8.47, 2.13, 2.28], [-9.72, 4.33, 2.27], [-4.65, -0.04, 2.28], [-5.93, 2.14, 2.3], [-7.19, 4.32, 2.28], [-2.11, -0.06, 2.27], [-3.39, 2.13, 2.3], [-4.66, 4.34, 2.31], [-10.99, 3.59, 4.34], [-5.94, -0.78, 4.34], [-7.21, 1.4, 4.35], [-8.46, 3.58, 4.34], [-3.4, -0.8, 4.33], [-4.67, 1.39, 4.35], [-5.93, 3.58, 4.36], [-7.19, 5.77, 4.35], [-2.13, 1.38, 4.34], [-12.25, 1.39, 4.36], [-13.51, 3.59, 4.35], [-8.46, -0.8, 4.34], [-9.73, 1.38, 4.35], [-9.73, 2.83, 6.4], [-11.0, 5.03, 6.4], [-5.96, 0.66, 6.41], [-7.21, 2.84, 6.42], [-8.47, 5.02, 6.4], [-3.42, 0.64, 6.4], [-4.68, 2.84, 6.42], [-5.93, 5.03, 6.42], [-0.87, 0.64, 6.42], [-11.0, 0.62, 6.41], [-12.25, 2.84, 6.41], [-7.2, -1.53, 6.42], [-8.48, 0.64, 6.42], [-8.47, 2.11, 8.49], [-9.73, 4.26, 8.45], [-4.73, -0.08, 8.45], [-5.96, 2.12, 8.49], [-7.22, 4.28, 8.48], [-2.18, -0.09, 8.45], [-3.44, 2.08, 8.48], [-4.68, 4.27, 8.5], [-14.77, 4.29, 8.5], [-9.75, -0.13, 8.5], [-10.98, 2.04, 8.45], [-12.24, 4.26, 8.49], [-7.23, -0.08, 8.51], [-12.21, 1.3, 10.58], [-9.59, 1.32, 10.53], [-13.52, 3.5, 10.57], [-6.0, -0.94, 10.56], [-10.89, 3.38, 10.48], [-3.56, -0.87, 10.45], [-7.16, 1.43, 10.56], [-4.75, 1.34, 10.58], [-2.23, 1.36, 10.56], [-6.0, 3.63, 10.57], [-8.46, -0.84, 10.59], [8.01, 2.87, 0.18], [-2.13, 2.9, 0.23], [-3.4, 5.12, 0.24], [1.68, 0.72, 0.18], [0.39, 2.88, 0.18], [-0.88, 5.08, 0.19], [-2.1, 7.28, 0.2], [2.96, 2.88, 0.23], [1.64, 5.04, 0.23], [0.41, 7.24, 0.19], [5.51, 2.87, 0.24], [4.2, 5.08, 0.28], [2.92, 7.25, 0.22], [-5.92, 6.52, 2.27], [-0.87, 2.13, 2.27], [-2.14, 4.33, 2.28], [-3.4, 6.54, 2.28], [1.66, 2.15, 2.27], [0.38, 4.32, 2.27], [-0.87, 6.52, 2.26], [4.2, 2.14, 2.28], [2.92, 4.33, 2.3], [1.66, 6.51, 2.28], [6.74, 2.12, 2.28], [5.46, 4.32, 2.3], [4.19, 6.53, 2.3], [-2.15, 5.77, 4.34], [2.92, 1.4, 4.35], [1.64, 3.58, 4.34], [0.38, 5.77, 4.33], [5.45, 1.39, 4.34], [4.18, 3.59, 4.35], [2.92, 5.78, 4.35], [1.66, 7.96, 4.34], [6.71, 3.57, 4.34], [-3.4, 3.58, 4.36], [-4.67, 5.78, 4.36], [0.39, 1.39, 4.34], [-0.88, 3.57, 4.33], [-0.89, 5.01, 6.38], [-2.17, 7.22, 6.39], [2.89, 2.85, 6.42], [1.64, 5.04, 6.4], [0.38, 7.22, 6.38], [5.42, 2.84, 6.4], [4.17, 5.04, 6.42], [2.92, 7.23, 6.41], [7.96, 2.83, 6.42], [-2.15, 2.81, 6.41], [-3.41, 5.02, 6.41], [1.66, 0.65, 6.43], [0.37, 2.83, 6.41], [0.38, 4.29, 8.44], [-0.92, 6.46, 8.4], [4.12, 2.1, 8.46], [2.9, 4.32, 8.48], [1.66, 6.51, 8.43], [6.64, 2.08, 8.46], [5.4, 4.27, 8.48], [4.19, 6.48, 8.49], [-5.96, 6.46, 8.52], [-0.9, 2.07, 8.49], [-2.15, 4.23, 8.44], [-3.44, 6.45, 8.48], [1.62, 2.11, 8.51], [1.54, 8.03, 10.52], [-3.39, 3.49, 10.59], [-0.76, 3.54, 10.52], [-4.72, 5.68, 10.58], [2.82, 1.25, 10.56], [-2.12, 5.6, 10.46], [5.23, 1.27, 10.48], [1.69, 3.62, 10.55], [4.1, 3.54, 10.58], [0.4, 5.84, 10.42], [6.61, 3.52, 10.57], [2.9, 5.84, 10.57], [0.37, 1.37, 10.6], [1.69, 9.44, 0.18], [-8.45, 9.47, 0.22], [-9.72, 11.69, 0.24], [-4.65, 7.28, 0.18], [-5.94, 9.44, 0.18], [-7.21, 11.65, 0.19], [-8.42, 13.85, 0.19], [-3.37, 9.45, 0.22], [-4.68, 11.6, 0.23], [-5.91, 13.8, 0.19], [-0.81, 9.44, 0.24], [-2.12, 11.64, 0.28], [-3.4, 13.82, 0.22], [-12.24, 13.09, 2.27], [-7.19, 8.7, 2.26], [-8.46, 10.9, 2.28], [-9.72, 13.11, 2.27], [-4.67, 8.72, 2.27], [-5.95, 10.89, 2.27], [-7.19, 13.09, 2.26], [-2.13, 8.71, 2.28], [-3.4, 10.89, 2.3], [-4.66, 13.08, 2.28], [0.41, 8.69, 2.27], [-0.86, 10.89, 2.3], [-2.13, 13.1, 2.3], [-8.46, 12.35, 4.33], [-3.42, 7.97, 4.34], [-4.68, 10.15, 4.34], [-5.94, 12.34, 4.33], [-0.88, 7.96, 4.33], [-2.15, 10.15, 4.35], [-3.4, 12.34, 4.35], [-4.66, 14.53, 4.34], [0.39, 10.14, 4.34], [-9.73, 10.15, 4.35], [-10.98, 12.35, 4.35], [-5.94, 7.96, 4.34], [-7.21, 10.14, 4.33], [-7.21, 11.59, 6.38], [-8.48, 13.79, 6.38], [-3.44, 9.42, 6.42], [-4.68, 11.6, 6.4], [-5.94, 13.79, 6.38], [-0.9, 9.4, 6.4], [-2.15, 11.6, 6.42], [-3.39, 13.79, 6.41], [1.64, 9.4, 6.42], [-8.48, 9.39, 6.4], [-9.72, 11.6, 6.41], [-4.69, 7.22, 6.43], [-5.96, 9.4, 6.41], [-5.94, 10.86, 8.44], [-7.22, 13.04, 8.4], [-2.22, 8.67, 8.46], [-3.43, 10.88, 8.48], [-4.65, 13.08, 8.43], [0.33, 8.66, 8.46], [-0.92, 10.83, 8.48], [-2.12, 13.04, 8.49], [-12.26, 13.05, 8.5], [-7.23, 8.64, 8.5], [-8.46, 10.81, 8.44], [-9.73, 13.03, 8.47], [-4.72, 8.67, 8.51], [-4.77, 14.61, 10.53], [-9.69, 10.06, 10.58], [-7.07, 10.09, 10.53], [-10.99, 12.26, 10.57], [-3.5, 7.81, 10.56], [-8.41, 12.17, 10.46], [-1.06, 7.87, 10.46], [-4.62, 10.18, 10.55], [-2.22, 10.1, 10.58], [-5.9, 12.4, 10.42], [0.29, 10.1, 10.56], [-3.41, 12.4, 10.56], [-5.97, 7.91, 10.6], [-7.43, 5.72, 10.55]], "top_of_the_easiest_route_A": [[-15.15, 4.38, 19.22], [-3.14, 3.22, 19.2], [-2.56, 0.69, 19.21], [-8.22, 4.76, 19.21], [-5.67, 4.04, 19.2], [-5.11, 1.44, 19.2], [-10.78, 5.44, 19.21], [-7.6, 2.21, 19.21], [-6.98, -0.37, 19.22], [-12.61, 3.62, 19.21], [-10.09, 2.89, 19.21], [-9.49, 0.32, 19.22], [-6.3, 6.56, 19.22], [5.71, 5.42, 19.2], [6.29, 2.88, 19.21], [0.62, 6.95, 19.21], [3.18, 6.23, 19.2], [3.74, 3.63, 19.2], [-1.93, 7.63, 19.21], [1.25, 4.4, 19.21], [1.86, 1.82, 19.22], [-3.76, 5.81, 19.21], [-1.25, 5.08, 19.21], [-0.64, 2.51, 19.22], [-12.62, 13.13, 19.22], [-0.62, 11.98, 19.2], [-0.04, 9.44, 19.21], [-5.7, 13.52, 19.21], [-3.14, 12.8, 19.2], [-2.58, 10.2, 19.2], [-8.25, 14.2, 19.21], [-5.07, 10.97, 19.21], [-4.46, 8.39, 19.22], [-10.09, 12.38, 19.21], [-7.57, 11.64, 19.21], [-6.96, 9.08, 19.22], [-2.05, 1.56, 21.5], [-12.31, 1.55, 21.6], [-13.63, 3.63, 21.5], [-8.44, -0.75, 21.44], [-9.72, 1.51, 21.48], [-11.02, 3.68, 21.46], [-5.84, -0.76, 21.48], [-7.1, 1.33, 21.5], [-8.45, 3.56, 21.46], [-3.31, -0.72, 21.46], [-4.51, 1.46, 21.6], [-5.96, 3.51, 21.6], [-7.22, 5.77, 21.48], [6.8, 3.75, 21.5], [-3.46, 3.74, 21.6], [-4.78, 5.82, 21.5], [0.41, 1.44, 21.44], [-0.87, 3.7, 21.48], [-2.17, 5.87, 21.46], [3.01, 1.43, 21.48], [1.75, 3.52, 21.5], [0.4, 5.75, 21.46], [5.54, 1.46, 21.46], [4.34, 3.64, 21.6], [2.89, 5.7, 21.6], [1.63, 7.96, 21.48], [0.48, 10.32, 21.5], [-9.78, 10.31, 21.6], [-11.1, 12.38, 21.5], [-5.91, 8.01, 21.44], [-7.19, 10.26, 21.48], [-8.49, 12.44, 21.46], [-3.31, 8.0, 21.48], [-4.57, 10.09, 21.5], [-5.92, 12.32, 21.46], [-0.78, 8.03, 21.46], [-1.98, 10.21, 21.6], [-3.43, 12.26, 21.6], [-4.69, 14.53, 21.48], [-1.03, 1.06, 12.82], [-4.24, 4.38, 12.83], [-3.56, 1.82, 12.84], [-9.22, 5.83, 12.84], [-6.74, 5.06, 12.83], [-6.11, 2.51, 12.84], [-5.46, 0.01, 12.82], [-8.66, 3.22, 12.85], [-8.02, 0.71, 12.82], [-7.37, -1.82, 12.82], [-11.18, 4.04, 12.84], [-10.56, 1.46, 12.84], [-6.32, 6.55, 14.94], [-3.17, 3.26, 14.96], [-2.53, 0.71, 14.94], [-8.22, 4.72, 14.93], [-5.69, 3.99, 14.96], [-5.06, 1.45, 14.96], [-10.75, 5.47, 14.93], [-7.59, 2.17, 14.95], [-6.96, -0.38, 14.94], [-12.64, 3.62, 14.91], [-10.12, 2.9, 14.94], [-9.49, 0.34, 14.94], [-1.06, 1.07, 17.1], [-4.21, 4.36, 17.12], [-3.59, 1.8, 17.12], [-9.28, 5.81, 17.08], [-6.75, 5.09, 17.1], [-6.12, 2.54, 17.12], [-5.48, -0.02, 17.1], [-8.65, 3.27, 17.08], [-8.02, 0.72, 17.1], [-13.69, 4.72, 17.1], [-11.17, 4.0, 17.07], [-10.54, 1.44, 17.1], [7.81, 3.26, 12.82], [4.6, 6.57, 12.82], [5.28, 4.01, 12.83], [-0.38, 7.99, 12.84], [2.1, 7.25, 12.8], [2.73, 4.7, 12.83], [3.4, 2.19, 12.83], [0.19, 5.4, 12.84], [0.82, 2.88, 12.82], [1.48, 0.36, 12.81], [-2.34, 6.22, 12.84], [-1.72, 3.63, 12.83], [2.52, 8.74, 14.91], [5.67, 5.46, 14.96], [6.32, 2.91, 14.94], [0.63, 6.9, 14.92], [3.16, 6.18, 14.95], [3.79, 3.64, 14.96], [-1.9, 7.65, 14.93], [1.26, 4.35, 14.94], [1.89, 1.81, 14.94], [-3.8, 5.82, 14.94], [-1.28, 5.08, 14.92], [-0.64, 2.53, 14.94], [7.79, 3.26, 17.1], [4.64, 6.55, 17.11], [5.26, 3.99, 17.12], [-0.43, 8.0, 17.08], [2.1, 7.28, 17.09], [2.73, 4.74, 17.11], [3.36, 2.17, 17.1], [0.2, 5.46, 17.08], [0.83, 2.91, 17.1], [-4.85, 6.92, 17.1], [-2.32, 6.18, 17.08], [-1.69, 3.63, 17.1], [1.44, 9.84, 12.78], [-1.67, 13.1, 12.76], [-1.05, 10.55, 12.85], [-6.69, 14.58, 12.83], [-4.2, 13.81, 12.82], [-3.58, 11.26, 12.82], [-2.92, 8.76, 12.82], [-6.13, 11.98, 12.84], [-5.5, 9.45, 12.82], [-4.85, 6.94, 12.82], [-8.66, 12.8, 12.83], [-8.05, 10.21, 12.83], [-3.79, 15.3, 14.94], [-0.64, 12.02, 14.96], [-0.01, 9.46, 14.94], [-5.68, 13.48, 14.91], [-3.15, 12.75, 14.93], [-2.54, 10.2, 14.97], [-8.22, 14.22, 14.92], [-5.06, 10.93, 14.94], [-4.43, 8.38, 14.94], [-10.12, 12.39, 14.93], [-7.6, 11.66, 14.92], [-6.96, 9.1, 14.94], [1.47, 9.83, 17.1], [-1.68, 13.12, 17.11], [-1.06, 10.56, 17.12], [-6.75, 14.57, 17.08], [-4.22, 13.85, 17.09], [-3.59, 11.3, 17.11], [-2.96, 8.74, 17.1], [-6.12, 12.03, 17.08], [-5.49, 9.48, 17.1], [-11.17, 13.48, 17.1], [-8.64, 12.76, 17.07], [-8.01, 10.2, 17.1], [-0.84, 0.7, 0.18], [-10.98, 0.73, 0.23], [-12.25, 2.95, 0.24], [-7.17, -1.46, 0.18], [-8.46, 0.7, 0.18], [-9.73, 2.91, 0.2], [-10.95, 5.11, 0.2], [-5.89, 0.71, 0.22], [-7.21, 2.86, 0.24], [-8.43, 5.06, 0.2], [-3.33, 0.7, 0.24], [-4.65, 2.9, 0.28], [-5.92, 5.08, 0.22], [-14.75, 4.36, 2.27], [-9.72, -0.03, 2.27], [-10.98, 2.17, 2.28], [-12.24, 4.38, 2.28], [-7.19, -0.01, 2.26], [-8.47, 2.16, 2.28], [-9.71, 4.36, 2.27], [-4.65, -0.01, 2.28], [-5.93, 2.17, 2.3], [-7.18, 4.35, 2.28], [-2.1, -0.03, 2.27], [-3.38, 2.16, 2.3], [-4.65, 4.37, 2.3], [-10.98, 3.63, 4.34], [-5.93, -0.74, 4.33], [-7.2, 1.44, 4.34], [-8.46, 3.62, 4.34], [-3.39, -0.75, 4.33], [-4.66, 1.44, 4.35], [-5.92, 3.63, 4.35], [-7.18, 5.81, 4.35], [-2.12, 1.43, 4.34], [-12.25, 1.44, 4.36], [-13.5, 3.64, 4.35], [-8.46, -0.75, 4.34], [-9.73, 1.43, 4.35], [-9.73, 2.88, 6.4], [-11.0, 5.08, 6.4], [-5.95, 0.72, 6.4], [-7.2, 2.9, 6.4], [-8.46, 5.07, 6.4], [-3.41, 0.7, 6.4], [-4.66, 2.9, 6.41], [-5.91, 5.09, 6.41], [-0.86, 0.7, 6.42], [-11.0, 0.67, 6.42], [-12.24, 2.88, 6.42], [-7.19, -1.47, 6.41], [-8.48, 0.7, 6.43], [-8.43, 2.18, 8.45], [-9.76, 4.31, 8.44], [-4.72, -0.01, 8.44], [-5.92, 2.19, 8.48], [-7.16, 4.39, 8.45], [-2.16, -0.02, 8.45], [-3.41, 2.15, 8.48], [-4.64, 4.35, 8.48], [-14.76, 4.37, 8.5], [-9.77, -0.04, 8.57], [-10.98, 2.06, 8.48], [-12.26, 4.31, 8.48], [-7.21, -0.01, 8.49], [-7.26, 5.94, 10.54], [-9.4, 1.58, 10.59], [-13.57, 3.55, 10.55], [-5.96, -0.9, 10.54], [-11.06, 3.34, 10.49], [-3.52, -0.77, 10.44], [-7.04, 1.48, 10.56], [-4.68, 1.41, 10.57], [-8.4, 3.8, 10.46], [-2.18, 1.46, 10.56], [-5.9, 3.7, 10.58], [8.01, 2.89, 0.18], [-2.13, 2.92, 0.22], [-3.4, 5.14, 0.24], [1.68, 0.73, 0.18], [0.39, 2.89, 0.18], [-0.88, 5.1, 0.19], [-2.1, 7.3, 0.19], [2.96, 2.9, 0.23], [1.64, 5.05, 0.24], [0.42, 7.25, 0.19], [5.52, 2.89, 0.24], [4.2, 5.09, 0.28], [2.92, 7.26, 0.22], [-5.91, 6.55, 2.27], [-0.86, 2.16, 2.27], [-2.13, 4.36, 2.28], [-3.39, 6.57, 2.27], [1.66, 2.18, 2.27], [0.38, 4.35, 2.27], [-0.86, 6.55, 2.26], [4.2, 2.17, 2.28], [2.92, 4.36, 2.3], [1.67, 6.54, 2.28], [6.74, 2.15, 2.28], [5.46, 4.35, 2.3], [4.2, 6.56, 2.3], [-2.13, 5.82, 4.33], [2.92, 1.45, 4.34], [1.65, 3.63, 4.35], [0.4, 5.82, 4.33], [5.45, 1.44, 4.34], [4.18, 3.63, 4.35], [2.93, 5.82, 4.35], [1.67, 8.01, 4.34], [6.72, 3.61, 4.35], [-3.4, 3.62, 4.35], [-4.66, 5.82, 4.34], [0.4, 1.44, 4.34], [-0.87, 3.62, 4.34], [-0.87, 5.09, 6.38], [-2.15, 7.28, 6.38], [2.9, 2.91, 6.41], [1.66, 5.11, 6.41], [0.4, 7.28, 6.38], [5.43, 2.88, 6.41], [4.18, 5.09, 6.42], [2.94, 7.29, 6.41], [7.97, 2.88, 6.42], [-2.13, 2.88, 6.41], [-3.39, 5.08, 6.4], [1.66, 0.72, 6.42], [0.38, 2.9, 6.42], [0.4, 4.4, 8.46], [-0.88, 6.57, 8.4], [4.12, 2.16, 8.46], [2.91, 4.39, 8.49], [1.68, 6.61, 8.46], [6.66, 2.14, 8.48], [5.42, 4.32, 8.49], [4.2, 6.54, 8.48], [-5.92, 6.55, 8.5], [-0.87, 2.16, 8.5], [-2.12, 4.32, 8.44], [-3.41, 6.53, 8.45], [1.63, 2.19, 8.51], [1.48, 8.24, 10.55], [-3.33, 3.59, 10.58], [-0.73, 3.67, 10.53], [-4.65, 5.75, 10.56], [2.83, 1.28, 10.55], [-2.07, 5.74, 10.43], [5.25, 1.36, 10.47], [1.69, 3.7, 10.56], [4.1, 3.58, 10.58], [0.43, 6.01, 10.46], [6.63, 3.62, 10.57], [2.92, 5.9, 10.57], [0.38, 1.46, 10.6], [1.69, 9.46, 0.18], [-8.45, 9.49, 0.22], [-9.72, 11.71, 0.23], [-4.64, 7.3, 0.18], [-5.93, 9.46, 0.18], [-7.2, 11.67, 0.19], [-8.42, 13.87, 0.19], [-3.36, 9.47, 0.22], [-4.68, 11.62, 0.23], [-5.9, 13.82, 0.19], [-0.8, 9.46, 0.24], [-2.12, 11.66, 0.28], [-3.4, 13.83, 0.22], [-12.23, 13.12, 2.27], [-7.19, 8.73, 2.27], [-8.46, 10.93, 2.28], [-9.71, 13.14, 2.27], [-4.66, 8.75, 2.26], [-5.94, 10.92, 2.27], [-7.18, 13.12, 2.26], [-2.12, 8.74, 2.28], [-3.4, 10.93, 2.3], [-4.65, 13.11, 2.28], [0.42, 8.72, 2.27], [-0.86, 10.92, 2.3], [-2.12, 13.13, 2.3], [-8.46, 12.39, 4.32], [-3.41, 8.02, 4.33], [-4.68, 10.2, 4.34], [-5.93, 12.38, 4.33], [-0.87, 8.0, 4.32], [-2.14, 10.2, 4.34], [-3.4, 12.39, 4.35], [-4.65, 14.58, 4.34], [0.4, 10.18, 4.35], [-9.72, 10.19, 4.35], [-10.98, 12.4, 4.34], [-5.93, 8.0, 4.34], [-7.2, 10.19, 4.33], [-7.2, 11.65, 6.38], [-8.47, 13.85, 6.38], [-3.44, 9.48, 6.4], [-4.68, 11.66, 6.4], [-5.92, 13.85, 6.38], [-0.9, 9.45, 6.38], [-2.16, 11.66, 6.4], [-3.38, 13.85, 6.41], [1.66, 9.46, 6.43], [-8.47, 9.44, 6.4], [-9.72, 11.65, 6.4], [-4.67, 7.28, 6.41], [-5.95, 9.46, 6.41], [-5.94, 10.94, 8.45], [-7.2, 13.11, 8.39], [-2.22, 8.74, 8.44], [-3.43, 10.95, 8.48], [-4.63, 13.15, 8.45], [0.34, 8.76, 8.46], [-0.94, 10.88, 8.44], [-2.11, 13.08, 8.51], [-12.25, 13.13, 8.51], [-7.22, 8.7, 8.5], [-8.45, 10.87, 8.44], [-9.72, 13.09, 8.45], [-4.71, 8.75, 8.5], [-4.75, 14.68, 10.53], [-9.68, 10.13, 10.57], [-7.07, 10.19, 10.52], [-10.99, 12.32, 10.56], [-3.49, 7.9, 10.54], [-8.4, 12.26, 10.43], [-1.04, 8.05, 10.46], [-4.64, 10.25, 10.56], [-2.23, 10.18, 10.58], [-5.89, 12.5, 10.43], [-0.06, 11.34, 10.62], [-3.39, 12.44, 10.57], [-5.94, 8.01, 10.6], [-8.46, -0.72, 10.61]]}, "run_times": ["search for forms and paths on the learned potential PET-MAD, 8 runs (107 to 417 atoms): 2 to 2,328 s each on 8 vCPUs (AMD EPYC, Intel Xeon).", "search for forms and paths on the learned potential PET-MAD, 2 runs (416 to 418 atoms): 3,921 to 12,536 s each on 60 vCPUs (AMD EPYC, Intel Xeon).", "force constants on the learned potential PET-MAD, from which DFT's optimiser starts, 44 runs (416 to 418 atoms): 58 to 255 s each on 32 vCPUs (AMD EPYC, Intel Xeon).", "r²SCAN relaxations of forms, paths and saddles in the DFT code, 51 runs (416 to 418 atoms): 15 to 277 s each on one H100.", "search for forms and paths on the learned potential PET-MAD, 23 runs (416 to 418 atoms): 2 to 2,414 s each on 32 vCPUs (AMD EPYC, Intel Xeon).", "r²SCAN single point, with a search for lower electronic states, in the DFT code, 24 runs (416 to 418 atoms): 274 to 320 s each on one H100.", "PBEsol stresses of the perfect crystal, for its lattice, in the DFT code (1 atoms): 4 s on 16 vCPUs (AMD EPYC).", "PBEsol single point, with a search for lower electronic states, in the DFT code, 10 runs (416 to 418 atoms): 62 to 90 s each on one H100.", "RPBE stresses of the perfect crystal, for its lattice, in the DFT code (1 atoms): 5 s on 16 vCPUs (AMD EPYC).", "RPBE single point, with a search for lower electronic states, in the DFT code, 10 runs (416 to 418 atoms): 83 to 99 s each on one H100.", "r²SCAN relaxations of forms, paths and saddles in the DFT code, 11 runs (107 to 108 atoms): 127 to 453 s each on 8 vCPUs (AMD EPYC, Intel Xeon).", "r²SCAN single point, with a search for lower electronic states, in the DFT code, 6 runs (107 to 108 atoms): 29 to 34 s each on one H200.", "PBEsol single point, with a search for lower electronic states, in the DFT code, 5 runs (107 to 108 atoms): 311 to 593 s each on 8 vCPUs (AMD EPYC, Intel Xeon).", "RPBE single point, with a search for lower electronic states, in the DFT code, 5 runs (107 to 108 atoms): 339 to 633 s each on 8 vCPUs (AMD EPYC, Intel Xeon).", "r²SCAN single point, with a search for lower electronic states, in the DFT code (108 atoms): 371 s on 16 vCPUs (AMD EPYC)."]}